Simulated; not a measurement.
{"material": "Fm-3m GeTe(100) on P6₃/mmc CaIn₂P₂(10-10)", "family": "junctions of semiconductors and insulators", "design": {"substrate": "CaIn2P2", "film": "GeTe Fm-3m", "fit": 1}, "method": "One abrupt interface between two stoichiometric slabs in vacuum, at 0 K, with the film strained to the substrate. Indices are on the axes of each space group's standard setting. Each crystal was relaxed beforehand in r²SCAN+rVV10 in VASP. The learned potential PET-MAD ranked its faces and endings, and with D3 chose the arrangement, and but for magnetic metals and some other magnets set the film's thinning and inner displacements and each slab's far face, which DFT holds as they are. r²SCAN+rVV10 in our DFT code (PAW, 480 eV, dipole correction) relaxed up to 6 Å on each side of the interface, and the same atoms of each slab alone, for up to three pairs of endings. The values are those of the pair with the highest work of separation less the cost of its two cuts, which is the potential's less what the bare slabs gain in DFT. Band edges are those of the unstrained bulk crystals in HSE06, plus any spin–orbit shift from r²SCAN in VASP, lined up by the atoms' potentials in each slab's middle, and followed to the interface along any field there.", "check_against_measurements": {"summary": "The valence offsets were compared with published measurements on 103 pairs, whatever face was measured, and the conduction offsets on 40, many of them derived from measured gaps. They were 0.91 and 0.93 eV off (root mean square). Half of the valence offsets were within 0.38 eV, but 19 missed by over 1 eV, and the worst by 3.9 eV. Sorted afterwards, those with a face that is said to be made neutral by a partly filled plane, or with a warning of a field, did no better than predicting no change, and those with a gap of over 6 eV were about 1.2 eV off. The work and the dipole are unchecked. About a fifth of the library was added after this comparison: most of its magnets, ordered alloys and semimetals, every crystal of over 24 atoms, and those with Pr, Nd or a noble gas.", "properties": {"valence offset": {"bar": "missed, with a mean error in a change of 0.92 eV, against a bar of 0.35 and 1.76 for predicting no change", "least_change_taken_as_resolved": "0.95 eV"}, "conduction offset": {"bar": "missed, with a mean error in a change of 0.70 eV, against a bar of 0.35 and 1.42 for predicting no change", "least_change_taken_as_resolved": "0.95 eV"}}}, "known_limit": "Our DFT code often warns that a k-mesh, which is shifted off Γ, lacks the crystal's symmetry. For 107 bulk crystals with that warning, the HSE06 gaps were within 0.1 eV of VASP's. Its effect on the slabs is untested.", "warnings": ["Spin–orbit coupling may close or invert GeTe's gap, which these edges don't allow for, so they may be out by a few tenths of an eV.", "Nothing tests how far the two crystals would react in time, or whether this interface could be grown. Other faces, endings or oxygen contents can give very different values."], "caution": "Some of these results are doubtful; see the notes after them.", "substrate": {"formula": "CaIn2P2", "space_group": "P6_3/mmc", "lattice_lengths_A": [4.036, 4.036, 17.422], "face": "(10-10)", "cells_in_the_ending": 1, "outer_planes_before_relaxing": "In₂, P₂ at 1.2 Å, Ca₂ at 2.3 Å", "on_the_relaxed_bare_face": "each element's outermost atom lies at a depth of 0.0 Å for In, 0.5 Å for P and 1.9 Å for Ca", "hse06_gap_eV": 1.14, "r2scan_rvv10_gap_without_spin_orbit_coupling_eV": 0.86, "spin_orbit_coupling_included": true, "bare_ionisation_energy_eV": 3.31, "bare_electron_affinity_eV": 2.17}, "film": {"formula": "GeTe", "space_group": "Fm-3m", "lattice_lengths_A": [5.945, 5.945, 5.945], "face": "(100)", "cells_in_the_ending": 1, "outer_planes_before_relaxing": "GeTe, GeTe at 3.0 Å", "on_the_relaxed_bare_face": "each element's outermost atom lies at a depth of 0.0 Å for Te and 0.2 Å for Ge", "note": "The lattice lengths are the unstrained crystal's, and the bare levels the strained film's.", "hse06_gap_eV": 0.28, "r2scan_rvv10_gap_without_spin_orbit_coupling_eV": 0.12, "spin_orbit_coupling_included": true, "bare_ionisation_energy_eV": 4.29, "bare_electron_affinity_eV": 4.0}, "fit": "4 cells of GeTe(100) on 1 of CaIn₂P₂(10-10), with [011] along [1-210], in 70.3 Å² and 134 atoms; the film is strained by +3.6% and −4.0% in the plane and +0.2% along its normal", "values": {"valence_offset_eV": -0.55, "conduction_offset_eV": -1.41, "work_of_separation_J_per_m2": 0.46, "shortest_distance_across_A": 2.95, "interface_dipole_eV": 0.42, "alignment": "a broken gap (type III), with the lower conduction edge in GeTe and the higher valence edge in CaIn₂P₂"}, "standard_errors": {"valence_offset_eV": 0.2, "conduction_offset_eV": 0.2, "interface_dipole_eV": 0.2}, "definitions": {"valence_offset_eV": "The film's valence edge less the substrate's.", "conduction_offset_eV": "The film's conduction edge less the substrate's.", "work_of_separation_J_per_m2": "The energy to part the interface into two relaxed slabs, with the film still strained.", "shortest_distance_across_A": "The shortest distance between an atom of the substrate and one of the film.", "interface_dipole_eV": "How far joining raises the film's levels against the substrate's, from where a common vacuum level puts them.", "standard_errors": "Rough allowances for tied endings, a field in a slab, charge in r²SCAN's bands or a semimetal's gap on the k-mesh. They aren't statistical, and leave out the method's own error."}, "search": ["the learned potential PET-MAD, with D3's dispersion, relaxed 32 placings, and has a work of separation of 0.52 J/m² for this one", "CaIn₂P₂ ends, before relaxing and in one cell of its face, in In₂, P₂ at 1.2 Å, Ca₂ at 2.3 Å", "GeTe ends, before relaxing and in one cell of its face, in GeTe, GeTe at 3.0 Å"], "other_endings": [], "bonding": "shortest distance across 2.95 Å (Te–In, the film's atom first); contacts within 1.17 times their covalent radii and 0.7 Å of both atoms' shortest: Te–In 2.8 per nm² at 2.95 Å", "structure": {"cell_A": [[4.036, 0.0, 0.0], [0.0, 17.422, 0.0], [0.0, 0.0, 64.0]], "symbols": "In In P P Ca Ca In In P P In In P P Ca Ca In In P P In In P P Ca Ca In In P P In In P P Ca Ca In In P P In In P P Ca Ca In In P P In In P P Ca Ca In In P P In In P P Ca Ca P P In In Ge Te Ge Te Ge Te Ge Te Ge Te Ge Te Ge Te Ge Te Ge Te Ge Te Ge Te Ge Te Ge Te Ge Te Ge Te Ge Te Ge Te Ge Te Ge Te Ge Te Ge Te Ge Te Ge Te Ge Te Ge Te Ge Te Ge Te Ge Te Ge Te Ge Te Ge Te Ge Te", "substrate_atoms": 70, "positions_from_the_learned_potential_A": [[4.04, 14.46, 7.78], [4.03, 11.68, 7.79], [2.02, 10.34, 8.48], [2.02, 15.81, 8.47], [4.03, 0.17, 9.81], [4.03, 8.54, 9.81], [2.02, 14.47, 10.85], [2.02, 11.67, 10.86], [2.02, 6.94, 10.83], [2.01, 1.78, 10.84], [4.03, 2.98, 11.93], [4.03, 5.74, 11.92], [4.03, 10.52, 12.0], [4.03, 15.62, 12.0], [2.02, 0.08, 13.17], [2.02, 8.63, 13.17], [4.04, 14.46, 14.35], [4.04, 11.68, 14.35], [4.04, 6.92, 14.35], [4.04, 1.79, 14.35], [2.02, 2.97, 15.51], [2.02, 5.75, 15.51], [2.02, 10.5, 15.51], [2.02, 15.63, 15.51], [4.04, 0.0, 16.68], [4.04, 8.71, 16.68], [2.02, 14.46, 17.84], [2.02, 11.68, 17.84], [2.02, 6.92, 17.84], [2.02, 1.79, 17.84], [0.0, 2.97, 19.01], [0.0, 5.75, 19.01], [0.0, 10.5, 19.01], [0.0, 15.63, 19.01], [2.02, 0.0, 20.17], [2.02, 8.71, 20.17], [4.04, 14.46, 21.34], [4.04, 11.68, 21.34], [4.04, 6.92, 21.34], [4.04, 1.79, 21.34], [2.02, 2.97, 22.5], [2.02, 5.75, 22.5], [2.02, 10.5, 22.5], [2.02, 15.63, 22.5], [4.04, 0.0, 23.67], [4.04, 8.71, 23.67], [2.02, 14.46, 24.83], [2.02, 11.68, 24.83], [2.02, 6.92, 24.83], [2.02, 1.79, 24.83], [0.0, 2.97, 26.0], [0.0, 5.75, 26.0], [0.0, 10.5, 26.0], [0.0, 15.63, 26.0], [2.02, 17.36, 27.19], [2.02, 8.77, 27.19], [4.03, 14.45, 28.43], [0.0, 11.68, 28.44], [0.01, 6.92, 28.31], [4.03, 1.79, 28.3], [2.02, 2.96, 29.47], [2.03, 5.76, 29.48], [2.02, 10.48, 29.51], [2.02, 15.64, 29.52], [4.03, 17.26, 30.61], [0.0, 8.86, 30.61], [2.03, 7.05, 31.77], [2.02, 1.66, 31.76], [4.03, 2.96, 32.62], [0.01, 5.75, 32.64], [0.02, 6.56, 56.06], [2.04, 8.4, 56.22], [2.04, 8.66, 53.37], [0.03, 6.24, 53.27], [0.03, 6.37, 50.25], [2.05, 8.55, 50.25], [2.05, 8.55, 47.27], [0.03, 6.37, 47.27], [0.03, 6.37, 44.29], [2.05, 8.55, 44.29], [2.05, 8.55, 41.32], [0.03, 6.37, 41.32], [0.03, 6.29, 38.45], [2.05, 8.69, 38.21], [2.05, 8.45, 35.41], [0.03, 6.56, 35.45], [0.02, 2.2, 56.06], [2.04, 4.04, 56.22], [2.04, 4.3, 53.37], [0.03, 1.89, 53.27], [0.03, 2.01, 50.25], [2.05, 4.19, 50.25], [2.05, 4.19, 47.27], [0.03, 2.01, 47.27], [0.03, 2.01, 44.29], [2.05, 4.19, 44.29], [2.05, 4.19, 41.32], [0.03, 2.01, 41.32], [0.03, 1.9, 38.45], [2.04, 4.34, 38.35], [2.05, 4.16, 35.61], [0.03, 2.3, 35.47], [0.02, 15.27, 56.06], [2.04, 17.11, 56.22], [2.04, 17.37, 53.37], [0.03, 14.95, 53.27], [0.03, 15.08, 50.25], [2.05, 17.26, 50.25], [2.05, 17.26, 47.27], [0.03, 15.08, 47.27], [0.03, 15.08, 44.29], [2.05, 17.26, 44.29], [2.05, 17.26, 41.32], [0.03, 15.08, 41.32], [0.03, 15.0, 38.17], [2.05, 17.4, 38.28], [2.05, 17.2, 35.44], [0.03, 15.35, 35.26], [0.02, 10.91, 56.06], [2.04, 12.76, 56.22], [2.04, 13.01, 53.37], [0.03, 10.6, 53.27], [0.03, 10.72, 50.25], [2.05, 12.9, 50.25], [2.05, 12.9, 47.27], [0.03, 10.72, 47.27], [0.03, 10.72, 44.29], [2.05, 12.9, 44.29], [2.05, 12.9, 41.32], [0.03, 10.72, 41.32], [0.03, 10.65, 38.17], [2.05, 13.05, 38.24], [2.05, 12.81, 35.45], [0.03, 10.95, 35.26]], "relaxed_positions_A": [[4.04, 14.46, 7.78], [4.03, 11.68, 7.79], [2.02, 10.34, 8.48], [2.02, 15.81, 8.47], [4.03, 0.17, 9.81], [4.03, 8.54, 9.81], [2.02, 14.47, 10.85], [2.02, 11.67, 10.86], [2.02, 6.94, 10.83], [2.01, 1.78, 10.84], [4.03, 2.98, 11.93], [4.03, 5.74, 11.92], [4.03, 10.52, 12.0], [4.03, 15.62, 12.0], [2.02, 0.08, 13.17], [2.02, 8.63, 13.17], [4.04, 14.46, 14.35], [4.04, 11.68, 14.35], [4.04, 6.92, 14.35], [4.04, 1.79, 14.35], [2.02, 2.97, 15.51], [2.02, 5.75, 15.51], [2.02, 10.5, 15.51], [2.02, 15.63, 15.51], [4.04, 0.0, 16.68], [4.04, 8.71, 16.68], [2.02, 14.46, 17.84], [2.02, 11.68, 17.84], [2.02, 6.92, 17.84], [2.02, 1.79, 17.84], [0.0, 2.97, 19.01], [0.0, 5.75, 19.01], [0.0, 10.5, 19.01], [0.0, 15.63, 19.01], [2.02, 0.0, 20.17], [2.02, 8.71, 20.17], [4.04, 14.46, 21.34], [4.04, 11.68, 21.34], [4.04, 6.92, 21.34], [4.04, 1.79, 21.34], [2.02, 2.97, 22.5], [2.02, 5.75, 22.5], [2.02, 10.5, 22.5], [2.02, 15.63, 22.5], [4.04, 0.0, 23.67], [4.04, 8.71, 23.67], [2.02, 14.46, 24.83], [2.02, 11.68, 24.83], [2.02, 6.92, 24.83], [2.02, 1.79, 24.83], [0.0, 2.97, 26.0], [0.0, 5.75, 26.0], [0.0, 10.5, 26.0], [0.0, 15.63, 26.0], [2.02, 17.36, 27.19], [2.02, 8.77, 27.19], [4.04, 14.47, 28.41], [0.0, 11.65, 28.42], [0.0, 6.91, 28.33], [4.04, 1.8, 28.32], [2.02, 2.94, 29.49], [2.02, 5.77, 29.5], [2.02, 10.5, 29.53], [2.02, 15.62, 29.52], [4.04, 17.27, 30.57], [0.0, 8.85, 30.58], [2.02, 7.07, 31.81], [2.02, 1.63, 31.8], [4.04, 2.95, 32.61], [0.0, 5.74, 32.63], [0.02, 6.65, 56.06], [2.04, 8.49, 56.22], [2.04, 8.75, 53.36], [0.02, 6.34, 53.27], [0.02, 6.46, 50.25], [2.04, 8.64, 50.25], [2.04, 8.64, 47.27], [0.02, 6.46, 47.27], [0.02, 6.46, 44.29], [2.04, 8.64, 44.29], [2.04, 8.64, 41.31], [0.02, 6.46, 41.31], [0.02, 6.33, 38.42], [2.04, 8.7, 38.22], [2.04, 8.48, 35.45], [0.02, 6.55, 35.47], [0.02, 2.29, 56.06], [2.04, 4.14, 56.22], [2.04, 4.4, 53.36], [0.02, 1.98, 53.27], [0.02, 2.11, 50.25], [2.04, 4.28, 50.25], [2.04, 4.28, 47.27], [0.02, 2.11, 47.27], [0.02, 2.11, 44.29], [2.04, 4.28, 44.29], [2.04, 4.28, 41.31], [0.02, 2.11, 41.31], [0.02, 1.95, 38.42], [2.04, 4.34, 38.33], [2.04, 4.14, 35.58], [0.02, 2.22, 35.47], [0.02, 15.36, 56.06], [2.04, 17.2, 56.22], [2.04, 17.46, 53.36], [0.02, 15.05, 53.27], [0.02, 15.17, 50.25], [2.04, 17.35, 50.25], [2.04, 17.35, 47.27], [0.02, 15.17, 47.27], [0.02, 15.17, 44.29], [2.04, 17.35, 44.29], [2.04, 17.35, 41.31], [0.02, 15.17, 41.31], [0.02, 15.03, 38.14], [2.04, 17.4, 38.28], [2.04, 17.19, 35.48], [0.02, 15.29, 35.27], [0.02, 11.0, 56.06], [2.04, 12.85, 56.22], [2.04, 13.11, 53.36], [0.02, 10.69, 53.27], [0.02, 10.82, 50.25], [2.04, 12.99, 50.25], [2.04, 12.99, 47.27], [0.02, 10.82, 47.27], [0.02, 10.82, 44.29], [2.04, 12.99, 44.29], [2.04, 12.99, 41.31], [0.02, 10.82, 41.31], [0.02, 10.69, 38.14], [2.04, 13.06, 38.24], [2.04, 12.82, 35.48], [0.02, 10.91, 35.27]], "largest_force_eV_per_A": 0.016}, "notes_on_the_results": {"warnings": ["Alone, the slab of CaIn₂P₂ has states deep in its gap, as a face that isn't fully reconstructed does. Its bare levels, the dipole and the work may therefore be far from a real surface's, and so may the line-up where the crystals hardly bond.", "In r²SCAN's narrower gaps the two crystals' bands overlap, so charge that passes between them may make the offsets too small."]}, "run_times": ["structure search with the learned potential PET-MAD and D3 (134 atoms): 170 s on 16 vCPUs (AMD EPYC).", "r²SCAN+rVV10 potentials and edges of a bulk crystal in our DFT code, 2 runs (2 to 10 atoms): 3 to 14 s each on 16 vCPUs (AMD EPYC, Intel Xeon).", "HSE06 band edges of a bulk crystal in our DFT code, 2 runs (2 to 10 atoms): 5 to 13 s each on 16 vCPUs (AMD EPYC, Intel Xeon).", "r²SCAN+rVV10 relaxation of a slab in our DFT code, 3 runs (64 to 134 atoms): 121 to 1,648 s each on 16 vCPUs (Intel Xeon).", "r²SCAN+rVV10 single point of a slab in our DFT code, 3 runs (64 to 134 atoms): 78 to 858 s each on 16 vCPUs (Intel Xeon)."]}